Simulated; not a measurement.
{"subject": "Diffusion of O as an interstitial along the coherent interface of C54 TiSi2(001) with O-terminated α-quartz SiO2(0001)", "series": ["Interstitials diffusing along the coherent interface of C54 TiSi2(001) with O-terminated α-quartz SiO2(0001), in which the moving element changes", "Diffusion of O as an interstitial along interfaces of TiSi2 (C54), in which the liner or cap changes"], "method": "Plane-wave PAW r²SCAN in our DFT code, at a cutoff of 540 eV, with no spin–orbit coupling, zero-point energy, tunnelling or entropy. The periodic cell has 108 sites and one defect, 8.2 Å from its images. Its size is fixed, as are the atoms at its second interface, 12.8 Å away through the TiSi2 and 11.5 Å on the other side. The perfect crystal's cell has 96 sites, and meshes that are about as dense. A learned potential proposed the defect's forms and the hops between them, some of several atoms at once, from 4.5 Å into the TiSi2, where heights are negative, to 1.0 Å beyond the interface. The guest wasn't tried on the sites of the SiO2 or inside that, where it may lie lower. An optimiser of ours then relaxed on r²SCAN's forces the forms that might be lowest, and the forms and saddles of the lowest routes, aiming at 0.03 eV/Å, on 6 k-points and with a Gaussian smearing of 0.25 eV. Those runs had no spin. Hops in which atoms pass from site to site in a ring round the cell, or that take an antisite about half its width from the rest of the defect, were left out. Each relaxed hop was traced from end to end, in steps that move no atom by more than about 1 Å, so a short one may have no points but its ends and its top. No frequencies were calculated. Each energy is a single point on 41 k-points, with a search for lower electronic states, extrapolated from a smearing of 0.15 eV. There the program solves a few k-points and interpolates to the rest, and the search's trials take a coarser mesh. The other methods are such single points on r²SCAN's deciding structures, on 41 k-points, scaled to their own volume of TiSi2: PBEsol (510 eV, lengths × 0.996) and RPBE (510 eV, lengths × 1.0114). Lengths, charges and moments are r²SCAN's. A route is a chain of hops that carries O on without end, at least partly along the named direction, and its migration barrier is its highest point over that defect's lowest form. Each migration barrier counts from the lowest state in its own cell, so where the interface binds the mover it can have a higher one than the crystal and still carry more.", "known_errors": "In random cases without a gap, a second search, twice as hard and on another potential, changed the easiest direction's value by 0.03 eV on average (2% of the mean value), and by over 0.1 eV in 4 of 32, and the other direction's by 0.02 eV on average (1% of the mean value), and by over 0.1 eV in 3 of 32. In tests, mostly of metals' grain boundaries, a new search in a cell of about twice the area changed the easiest direction's value by 0.15 eV on average (8% of the mean value), and by over 0.1 eV in 7 of 12, and the other direction's by 0.13 eV on average (6% of the mean value), and by over 0.1 eV in 3 of 11. One ordered boundary or interface at 0 K isn't a real one, which is more disordered and has many routes.", "lab_check": "This sort missed its lab check, of activation energies along wires' interfaces. Differences between liners or caps were off by 0.39 eV, or 128% of their measured size. Real liners and caps are often amorphous, and ours are crystals.", "clean_interface": {"method": "r²SCAN", "surface_cells_of_wire_and_partner": [1, 1], "angle_between_their_shortest_lattice_vectors_deg": 0.1, "wire_strain_percent": 0, "partner_principal_strains_percent": [-2.9, -3.4], "wire_thickness_A": 12.8, "partner_thickness_A": 11.4, "wire_atoms_in_a_full_layer": 9, "wire_atoms_added_at_the_interface": -6, "wires_outer_layers": [{"atoms": 3, "spacing_from_the_partners_first_layer_A": 0.36}, {"atoms": 9, "spacing_from_the_partners_first_layer_A": 2.23}], "pairs_across_the_interface": {"Si-O": {"shortest_A": 1.65, "within_2.12_A": {"pairs_per_nm2": 6.8, "mean_A": 1.7}}, "Si-Si": {"shortest_A": 2.88}, "Ti-O": {"shortest_A": 1.94, "within_2.71_A": {"pairs_per_nm2": 11.9, "mean_A": 2.22}}, "Ti-Si": {"shortest_A": 2.91, "within_3.25_A": {"pairs_per_nm2": 3.4, "mean_A": 3.07}}}, "work_of_parting_one_layer_within_the_wire_J_m2": 3.26, "found_by": "learned potentials' searches over translations and the number of the wire's formula units, with the lowest forms relaxed in r²SCAN. The orientation and termination were chosen, and the interface was kept sharp."}, "in_the_perfect_crystal": [{"defect": "O as an interstitial", "searched": {"PET-MAD": {"starts": 45, "forms": 6, "paths": 210}, "r²SCAN": {"forms": 4, "paths": 4, "further_tops_looked_at": 14}}, "forms": [{"form": "A", "O": {"neighbours_A": {"Si": [1.75, 1.76], "Ti": [1.94]}, "next_atom_beyond_those_A": 2.35, "Voronoi_volume_A3": 9.5, "Bader_charge_e": -1.71}, "over_the_lowest_form_eV": {"r²SCAN": 0.0}}, {"form": "B", "O": {"neighbours_A": {"Si": [1.68, 1.68]}, "next_atom_beyond_those_A": 2.24, "Voronoi_volume_A3": 9.8, "Bader_charge_e": -1.77}, "over_the_lowest_form_eV": {"r²SCAN": 0.04}}, {"form": "C", "O": {"neighbours_A": {"Si": [1.77, 1.79], "Ti": [1.97, 2.0]}, "next_atom_beyond_those_A": 2.73, "Voronoi_volume_A3": 9.6, "Bader_charge_e": -1.69}, "over_the_lowest_form_eV": {"r²SCAN": 0.13}}, {"form": "D", "O": {"neighbours_A": {"Si": [1.65], "Ti": [1.86]}, "next_atom_beyond_those_A": 2.32, "Voronoi_volume_A3": 9.9, "Bader_charge_e": -1.52}, "over_the_lowest_form_eV": {"r²SCAN": 0.37}}], "main_hops": [{"hop": 1, "between_forms": ["C", "C"], "atoms_that_move_A": [["O", 1.17]], "O_at_the_top": {"neighbours_A": {"Si": [1.77, 1.79], "Ti": [1.97, 2.0]}, "next_atom_beyond_those_A": 2.73, "Voronoi_volume_A3": 9.6, "Bader_charge_e": -1.69}, "top": "Its higher end, as no barrier was found between the two.", "top_over_its_two_ends_eV": {"r²SCAN": [0.0, 0.0]}, "top_over_the_lowest_form_eV": {"r²SCAN": 0.13}}, {"hop": 2, "between_forms": ["C", "D"], "atoms_that_move_A": [["O", 0.96]], "O_at_the_top": {"neighbours_A": {"Si": [1.66], "Ti": [1.87, 2.08]}, "next_atom_beyond_those_A": 2.36, "Voronoi_volume_A3": 10.0, "Bader_charge_e": -1.52}, "top_over_its_two_ends_eV": {"r²SCAN": [0.33, 0.09]}, "top_over_the_lowest_form_eV": {"r²SCAN": 0.46}}], "lowest_route_in_any_direction": {"hops_in_a_repeat": 6, "repeat_A": 4.78, "highest_hop": 2, "migration_barrier_eV": {"r²SCAN": 0.46, "PBEsol": 0.36, "RPBE": 0.35}}}], "at_the_interface": [{"defect": "O as an interstitial", "searched": {"PET-MAD": {"starts": 220, "forms": 70, "paths": 192}, "r²SCAN": {"forms": 9, "paths": 7, "further_tops_looked_at": 2}}, "forms": [{"form": "A", "O": {"height_A": 0.42, "neighbours_A": {"Si": [1.65, 1.86], "Ti": [2.0]}, "next_atom_beyond_those_A": 2.53, "Voronoi_volume_A3": 11.9}, "over_the_lowest_form_eV": {"r²SCAN": 0.0}}, {"form": "B", "O": {"height_A": 0.38, "neighbours_A": {"Si": [1.66, 1.83], "Ti": [2.05]}, "next_atom_beyond_those_A": 2.53, "Voronoi_volume_A3": 11.8}, "over_the_lowest_form_eV": {"r²SCAN": 0.03}}, {"form": "C", "O": {"height_A": 0.24, "neighbours_A": {"Si": [1.62, 1.7]}, "next_atom_beyond_those_A": 2.57, "Voronoi_volume_A3": 13.1}, "over_the_lowest_form_eV": {"r²SCAN": 0.05}}, {"form": "D", "O": {"height_A": -0.56, "neighbours_A": {"Si": [1.69, 1.8], "Ti": [2.14]}, "next_atom_beyond_those_A": 2.69, "Voronoi_volume_A3": 13.3, "Bader_charge_e": -1.64}, "over_the_lowest_form_eV": {"r²SCAN": 1.04}}, {"form": "E", "O": {"height_A": -0.3, "neighbours_A": {"Si": [1.75, 1.84], "Ti": [2.13]}, "next_atom_beyond_those_A": 2.56, "Voronoi_volume_A3": 14.0}, "over_the_lowest_form_eV": {"r²SCAN": 1.14}}, {"form": "F", "O": {"height_A": -0.57, "neighbours_A": {"Si": [1.73, 1.77], "Ti": [2.1]}, "next_atom_beyond_those_A": 2.7, "Voronoi_volume_A3": 12.3, "Bader_charge_e": -1.65}, "over_the_lowest_form_eV": {"r²SCAN": 1.28}}, {"form": "G", "O": {"height_A": -0.23, "neighbours_A": {"Si": [1.71], "Ti": [1.91, 1.99]}, "next_atom_beyond_those_A": 2.41, "Voronoi_volume_A3": 11.7, "moment_muB": 0.01}, "over_the_lowest_form_eV": {"r²SCAN": 1.3}}, {"form": "H", "O": {"height_A": -0.46, "neighbours_A": {"Si": [1.7], "Ti": [1.87, 2.01]}, "next_atom_beyond_those_A": 2.47, "Voronoi_volume_A3": 10.9, "moment_muB": 0.01}, "over_the_lowest_form_eV": {"r²SCAN": 1.35}}], "main_hops": [{"hop": 1, "between_forms": ["D", "E"], "atoms_that_move_A": [["O", 2.14]], "O_at_the_top": {"height_A": -0.35, "neighbours_A": {"Si": [1.61]}, "next_atom_beyond_those_A": 2.13, "Voronoi_volume_A3": 15.2, "Bader_charge_e": -1.49}, "top_over_its_two_ends_eV": {"r²SCAN": [0.54, 0.44]}, "top_over_the_lowest_form_eV": {"r²SCAN": 1.58}}, {"hop": 2, "between_forms": ["F", "C"], "atoms_that_move_A": [["O", 1.88]], "O_at_the_top": {"height_A": -0.38, "neighbours_A": {"Si": [1.71, 2.26, 2.33], "Ti": [2.03]}, "next_atom_beyond_those_A": 2.59, "Voronoi_volume_A3": 12.6, "Bader_charge_e": -1.5}, "top_over_its_two_ends_eV": {"r²SCAN": [0.37, 1.6]}, "top_over_the_lowest_form_eV": {"r²SCAN": 1.65}}, {"hop": 3, "between_forms": ["H", "G"], "atoms_that_move_A": [["O", 1.55]], "O_at_the_top": {"height_A": -0.2, "neighbours_A": {"Si": [1.69], "Ti": [1.87]}, "next_atom_beyond_those_A": 2.45, "Voronoi_volume_A3": 11.7}, "top_over_its_two_ends_eV": {"r²SCAN": [0.3, 0.35]}, "top_over_the_lowest_form_eV": {"r²SCAN": 1.65}}, {"hop": 4, "between_forms": ["C", "H"], "atoms_that_move_A": [["O", 2.32]], "O_at_the_top": {"height_A": 0.0, "neighbours_A": {"Si": [1.87, 1.91], "Ti": [1.96, 2.15], "O": [2.34]}, "next_atom_beyond_those_A": 2.62, "Voronoi_volume_A3": 10.7, "Bader_charge_e": -1.56}, "top_over_its_two_ends_eV": {"r²SCAN": [1.71, 0.41]}, "top_over_the_lowest_form_eV": {"r²SCAN": 1.76}}], "lowest_route_along_[110]": {"hops_in_a_repeat": 6, "repeat_A": {"[110]": 7.16, "the normal to [110]": 4.13}, "highest_hop": 4, "migration_barrier_eV": {"r²SCAN": 1.76, "PBEsol": 1.39, "RPBE": 1.65}}, "lowest_route_along_the_normal_to_[110]": {"hops_in_a_repeat": 6, "repeat_A": {"[110]": 7.16, "the normal to [110]": 4.13}, "highest_hop": 4, "migration_barrier_eV": {"r²SCAN": 1.76, "PBEsol": 1.39, "RPBE": 1.65}}}], "result": {"in the perfect crystal": {"migration_barrier_eV": {"r²SCAN": 0.46, "PBEsol": 0.36, "RPBE": 0.35}}, "along [110]": {"migration_barrier_eV": {"r²SCAN": 1.76, "PBEsol": 1.39, "RPBE": 1.65}}, "along the normal to [110]": {"migration_barrier_eV": {"r²SCAN": 1.76, "PBEsol": 1.39, "RPBE": 1.65}}, "segregation_energy_eV_negative_if_bound": {"r²SCAN": -2.89, "PBEsol": -2.67, "RPBE": -2.73}, "easiest_top_over_the_lowest_state_in_the_perfect_crystal_eV": {"r²SCAN": -1.13, "PBEsol": -1.27, "RPBE": -1.08}, "easiest_direction_less_the_perfect_crystal_eV": {"r²SCAN": 1.3, "PBEsol": 1.04, "RPBE": 1.3}, "agreement": "The methods agree on the sign. In r²SCAN, PBEsol and RPBE the migration barrier is higher along the interface. They span 0.26 eV, or 20% of the largest.", "with_the_segregation_energy_counted": {"about": "That difference plus the segregation energy is the change in the activation energy of the flux that this defect carries, while it's dilute and in equilibrium with the perfect crystal. A strongly bound one soon fills its sites, and then gains less. Another defect may carry more.", "easiest_direction_less_the_perfect_crystal_eV": {"r²SCAN": -1.6, "PBEsol": -1.63, "RPBE": -1.43}, "agreement": "The methods agree on the sign. In r²SCAN, PBEsol and RPBE that flux has a lower activation energy along the interface. They span 0.20 eV, or 12% of the largest."}, "second_code": "On the same structures and the relaxations' k-points, r²SCAN gives the easiest route a migration barrier of 1.75 eV in our DFT code and 1.76 eV in VASP, 1% apart.", "log10_rates": {"about": "The common logarithm of (kT/h) exp(−E/kT), per second, with that migration barrier as E. The prefactor is assumed, and entropies and correlation are left out, so it may be off by a few powers of ten. It's for a defect that is already there.", "at_100_C": {"easiest direction": {"r²SCAN": -10.9, "PBEsol": -5.9, "RPBE": -9.4, "spread": 5.0}, "perfect crystal": {"r²SCAN": 6.7, "PBEsol": 8.0, "RPBE": 8.2, "spread": 1.5}}, "at_400_C": {"easiest direction": {"r²SCAN": -0.0, "PBEsol": 2.7, "RPBE": 0.8, "spread": 2.7}, "perfect crystal": {"r²SCAN": 9.7, "PBEsol": 10.5, "RPBE": 10.5, "spread": 0.8}}}}, "structures": {"of": "O as an interstitial, at the interface, relaxed in r²SCAN", "cell_A": [[7.1153, 4.1324, 0.0], [-7.1577, 4.1324, 0.0], [-1.769, 0.4366, 24.2586]], "interface_at_z_A": 12.13, "symbols": "Ti Si Si Ti Si Si Ti Si Si Si Si Si O O O O O O Ti Si Si Ti Si Si Ti Si Si Ti Si Si Ti Si Si Ti Si Si Ti Si Si Ti Si Si Ti Si Si Ti Si Si Ti Si Si Ti Si Si Ti Si Si Ti Si Si Ti Si Si Si Ti Si O O O O O O Si Si Si O O O O O O Si Si Si O O O O O O Si Si Si O O O O O O Si Si Si O O O O O O O", "lowest_form_A": [[-0.74, 3.1, 24.09], [-5.93, 4.08, 0.25], [-3.81, 5.6, 0.04], [-3.14, 7.23, 24.09], [-1.17, 4.09, 0.25], [0.94, 5.61, 0.06], [-5.5, 3.09, 24.1], [3.59, 4.08, 0.24], [-1.42, 1.47, 0.06], [-2.28, 0.86, 21.63], [-4.68, 4.95, 21.62], [0.07, 4.98, 21.63], [-2.79, 7.75, 22.32], [-5.15, 3.6, 22.32], [-0.38, 3.61, 22.32], [-4.78, 6.1, 22.79], [-0.05, 6.12, 22.8], [-2.4, 2.0, 22.81], [-0.17, 0.68, 2.19], [-4.94, 3.39, 2.27], [2.2, 2.07, 2.23], [-2.57, 4.81, 2.19], [-0.18, 3.39, 2.28], [-0.21, 6.21, 2.24], [2.19, 4.81, 2.19], [4.57, 3.38, 2.27], [-2.57, 2.08, 2.24], [-4.95, 4.81, 4.38], [2.22, 6.19, 4.36], [-2.58, 3.42, 4.35], [-0.19, 4.81, 4.38], [-0.14, 2.06, 4.38], [2.16, 3.42, 4.35], [4.57, 4.81, 4.38], [-2.53, 6.19, 4.38], [-0.24, 7.56, 4.36], [0.99, 6.88, 6.48], [3.35, 5.49, 6.48], [-3.72, 4.14, 6.48], [-1.37, 2.73, 6.51], [0.99, 1.36, 6.51], [1.04, 4.12, 6.5], [3.38, 2.76, 6.49], [-1.41, 5.48, 6.51], [5.8, 4.15, 6.51], [-3.69, 2.74, 8.61], [3.39, 4.18, 8.61], [-1.36, 1.34, 8.68], [1.01, 2.74, 8.69], [-6.15, 4.13, 8.61], [-3.78, 5.46, 8.56], [-1.42, 6.87, 8.65], [-1.33, 4.11, 8.65], [0.99, 5.5, 8.57], [2.17, 4.87, 10.77], [4.48, 3.49, 10.73], [-2.56, 1.92, 10.82], [-0.12, 0.57, 10.88], [-4.95, 3.38, 10.61], [2.25, 1.93, 10.72], [-2.63, 4.78, 10.68], [-1.56, 3.12, 12.52], [-0.16, 3.63, 10.81], [-0.09, 6.11, 10.64], [-5.07, 4.35, 12.78], [3.47, 3.28, 12.74], [2.59, 4.66, 13.03], [-7.04, 4.66, 12.93], [-2.57, 4.49, 13.09], [-2.87, 6.94, 14.06], [-5.12, 2.89, 13.94], [-0.88, 2.68, 13.96], [-2.4, 5.44, 14.46], [2.44, 5.58, 14.41], [-0.1, 1.3, 14.35], [3.89, 5.62, 15.08], [-5.75, 5.59, 14.97], [-0.9, 5.5, 14.97], [-3.36, 4.83, 15.59], [1.49, 4.82, 15.47], [-0.9, 0.52, 15.51], [4.8, 4.95, 16.23], [-4.84, 5.04, 16.21], [0.05, 4.98, 16.17], [4.22, 3.57, 16.8], [-5.33, 3.63, 16.78], [-0.46, 3.57, 16.76], [-4.83, 6.08, 17.43], [0.03, 6.02, 17.41], [-2.23, 1.84, 17.47], [3.31, 3.07, 18.05], [0.92, 7.21, 18.03], [-1.35, 3.07, 18.02], [2.39, 4.25, 18.63], [-7.16, 4.21, 18.64], [-2.32, 4.22, 18.59], [-2.88, 6.66, 19.21], [-5.2, 2.58, 19.2], [-0.38, 2.59, 19.22], [-2.3, 5.28, 19.81], [2.46, 5.33, 19.84], [-7.05, 5.31, 19.83], [-3.14, 1.36, 20.36], [-5.53, 5.45, 20.34], [-0.79, 5.48, 20.34], [-3.17, 4.8, 21.08], [1.58, 4.86, 21.1], [-7.93, 4.87, 21.1], [-4.92, 6.33, 12.55]], "top_of_the_easiest_route_A": [[-0.74, 3.1, 24.09], [-5.93, 4.08, 0.25], [-3.81, 5.6, 0.04], [-3.14, 7.23, 24.09], [-1.17, 4.09, 0.25], [0.94, 5.61, 0.06], [-5.5, 3.09, 24.1], [3.59, 4.08, 0.24], [-1.42, 1.47, 0.06], [-2.28, 0.86, 21.63], [-4.68, 4.95, 21.62], [0.07, 4.98, 21.63], [-2.79, 7.75, 22.32], [-5.15, 3.6, 22.32], [-0.38, 3.61, 22.32], [-4.78, 6.1, 22.79], [-0.05, 6.12, 22.8], [-2.4, 2.0, 22.81], [-0.18, 0.67, 2.19], [-4.95, 3.38, 2.28], [2.19, 2.06, 2.24], [-2.58, 4.8, 2.2], [-0.19, 3.38, 2.28], [-0.21, 6.2, 2.24], [2.18, 4.8, 2.19], [4.57, 3.38, 2.28], [-2.56, 2.07, 2.25], [-4.94, 4.8, 4.39], [2.23, 6.18, 4.37], [-2.59, 3.4, 4.38], [-0.18, 4.8, 4.39], [-0.14, 2.05, 4.39], [2.17, 3.4, 4.36], [4.57, 4.8, 4.39], [-2.53, 6.18, 4.39], [-0.24, 7.55, 4.36], [1.0, 6.86, 6.48], [3.35, 5.48, 6.52], [-3.7, 4.14, 6.53], [-1.36, 2.72, 6.53], [0.98, 1.32, 6.51], [1.04, 4.11, 6.49], [3.39, 2.73, 6.51], [-1.41, 5.47, 6.51], [5.8, 4.12, 6.51], [-3.69, 2.7, 8.69], [3.39, 4.12, 8.63], [-1.34, 1.3, 8.68], [0.96, 2.72, 8.64], [-6.08, 4.1, 8.62], [-3.81, 5.47, 8.66], [-1.39, 6.86, 8.64], [-1.39, 4.12, 8.68], [1.01, 5.46, 8.58], [2.16, 4.76, 10.83], [4.45, 3.44, 10.75], [-2.44, 1.66, 10.85], [-0.02, 0.53, 10.86], [-4.91, 3.33, 10.77], [2.13, 2.08, 10.77], [-2.53, 5.04, 10.84], [-1.86, 3.24, 12.55], [-0.24, 3.61, 10.74], [-0.01, 6.11, 10.64], [-5.13, 4.66, 12.96], [3.08, 3.01, 12.73], [2.38, 4.58, 12.99], [-7.15, 4.74, 12.88], [-1.82, 4.9, 13.07], [-2.89, 7.16, 13.92], [-5.4, 2.92, 13.88], [-1.13, 2.68, 13.92], [-2.36, 5.7, 14.39], [2.2, 5.61, 14.31], [-0.34, 1.33, 14.29], [3.63, 5.67, 15.07], [-5.96, 5.6, 14.89], [-1.19, 5.82, 15.45], [-3.61, 4.87, 15.08], [1.21, 4.8, 15.31], [-1.1, 0.56, 15.46], [4.59, 5.0, 16.17], [-4.92, 5.04, 16.04], [-0.06, 5.02, 16.26], [4.08, 3.6, 16.75], [-5.35, 3.63, 16.69], [-0.56, 3.56, 16.75], [-4.82, 6.04, 17.3], [0.19, 5.91, 17.57], [-2.37, 1.86, 17.43], [3.26, 3.04, 18.0], [1.01, 7.2, 18.03], [-1.42, 3.03, 18.01], [2.34, 4.19, 18.66], [-7.1, 4.17, 18.64], [-2.35, 4.19, 18.6], [-2.9, 6.63, 19.14], [-5.05, 2.61, 19.17], [-0.43, 2.52, 19.18], [-2.31, 5.28, 19.8], [2.47, 5.32, 19.81], [-7.05, 5.28, 19.83], [-3.13, 1.32, 20.34], [-5.54, 5.46, 20.34], [-0.81, 5.48, 20.35], [-3.17, 4.81, 21.08], [1.58, 4.9, 21.08], [-7.92, 4.86, 21.1], [-3.62, 3.72, 12.13]]}, "run_times": ["search for forms and paths on the learned potential PET-MAD (109 atoms): 3,030 s on 16 vCPUs (AMD EPYC).", "r²SCAN relaxations of forms, paths and saddles in our DFT code, 29 runs (97 to 109 atoms): 79 to 4,113 s each on 8 vCPUs (AMD EPYC, Intel Xeon).", "search for forms and paths on the learned potential PET-MAD, 15 runs (97 to 109 atoms): 3 to 2,606 s each on 8 vCPUs (AMD EPYC, Intel Xeon).", "r²SCAN single point, with a search for lower electronic states, in our DFT code, 17 runs (96 to 109 atoms): 396 to 2,030 s each on 8 vCPUs (AMD EPYC, Intel Xeon).", "r²SCAN single point, with a search for lower electronic states, in our DFT code, in which at least one calculation stopped for want of memory, 2 runs (109 atoms): 1,218 to 1,557 s each on 8 vCPUs (Intel Xeon).", "r²SCAN single point, with a search for lower electronic states, in our DFT code, 2 runs (109 atoms): 42 to 46 s each on one H100.", "PBEsol stresses of the perfect crystal, for its lattice, in our DFT code (6 atoms): 76 s on 16 vCPUs (AMD EPYC).", "PBEsol single point, with a search for lower electronic states, in our DFT code, 8 runs (96 to 109 atoms): 175 to 594 s each on 8 vCPUs (AMD EPYC, Intel Xeon).", "RPBE stresses of the perfect crystal, for its lattice, in our DFT code (6 atoms): 59 s on 16 vCPUs (AMD EPYC).", "RPBE single point, with a search for lower electronic states, in our DFT code, 8 runs (96 to 109 atoms): 171 to 741 s each on 8 vCPUs (AMD EPYC, Intel Xeon)."]}